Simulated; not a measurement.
{"material": "P-3m1 SrMg₂As₂(0001) on Fm-3m BaS(100)", "family": "junctions of semiconductors and insulators", "design": {"substrate": "BaS", "film": "SrMg2As2", "fit": 1}, "method": "One abrupt interface between two stoichiometric slabs in vacuum, at 0 K, with the film strained to the substrate. Indices are on the axes of each space group's standard setting. Each crystal was relaxed beforehand in r²SCAN+rVV10 in VASP. The learned potential PET-MAD ranked its faces and endings, and with D3 chose the arrangement, and but for magnetic metals and some other magnets set the film's thinning and inner displacements and each slab's far face, which DFT holds as they are. r²SCAN+rVV10 in our DFT code (PAW, 480 eV, dipole correction) relaxed up to 6 Å on each side of the interface, and the same atoms of each slab alone, for up to three pairs of endings. The values are those of the pair with the highest work of separation less the cost of its two cuts, which is the potential's less what the bare slabs gain in DFT. Band edges are those of the unstrained bulk crystals in HSE06, plus any spin–orbit shift from r²SCAN in VASP, lined up by the atoms' potentials in each slab's middle, and followed to the interface along any field there.", "check_against_measurements": {"summary": "The valence offsets were compared with published measurements on 103 pairs, whatever face was measured, and the conduction offsets on 40, many of them derived from measured gaps. They were 0.91 and 0.93 eV off (root mean square). Half of the valence offsets were within 0.38 eV, but 19 missed by over 1 eV, and the worst by 3.9 eV. Sorted afterwards, those with a face that is said to be made neutral by a partly filled plane, or with a warning of a field, did no better than predicting no change, and those with a gap of over 6 eV were about 1.2 eV off. The work and the dipole are unchecked. About a fifth of the library was added after this comparison: most of its magnets, ordered alloys and semimetals, every crystal of over 24 atoms, and those with Pr, Nd or a noble gas.", "properties": {"valence offset": {"bar": "missed, with a mean error in a change of 0.92 eV, against a bar of 0.35 and 1.76 for predicting no change", "least_change_taken_as_resolved": "0.95 eV"}, "conduction offset": {"bar": "missed, with a mean error in a change of 0.70 eV, against a bar of 0.35 and 1.42 for predicting no change", "least_change_taken_as_resolved": "0.95 eV"}}}, "known_limit": "Our DFT code often warns that a k-mesh, which is shifted off Γ, lacks the crystal's symmetry. For 107 bulk crystals with that warning, the HSE06 gaps were within 0.1 eV of VASP's. Its effect on the slabs is untested.", "warnings": ["Nothing tests how far the two crystals would react in time, or whether this interface could be grown. Other faces, endings or oxygen contents can give very different values."], "substrate": {"formula": "BaS", "space_group": "Fm-3m", "lattice_lengths_A": [6.388, 6.388, 6.388], "face": "(100)", "cells_in_the_ending": 1, "outer_planes_before_relaxing": "BaS, BaS at 3.2 Å", "on_the_relaxed_bare_face": "each element's outermost atom lies at a depth of 0.0 Å for Ba and 0.0 Å for S", "hse06_gap_eV": 3.07, "r2scan_rvv10_gap_without_spin_orbit_coupling_eV": 2.5, "spin_orbit_coupling_included": true, "bare_ionisation_energy_eV": 4.93, "bare_electron_affinity_eV": 1.86}, "film": {"formula": "SrMg2As2", "space_group": "P-3m1", "lattice_lengths_A": [4.402, 4.402, 7.389], "face": "(0001)", "cells_in_the_ending": 1, "outer_planes_before_relaxing": "Mg, As at 0.8 Å, Sr at 2.7 Å", "on_the_relaxed_bare_face": "each element's outermost atom lies at a depth of 0.0 Å for Mg, 0.6 Å for As and 2.6 Å for Sr", "note": "The lattice lengths are the unstrained crystal's, and the bare levels the strained film's.", "hse06_gap_eV": 1.86, "r2scan_rvv10_gap_without_spin_orbit_coupling_eV": 1.7, "spin_orbit_coupling_included": true, "bare_ionisation_energy_eV": 4.23, "bare_electron_affinity_eV": 2.37}, "fit": "6 cells of SrMg₂As₂(0001) on 5 of BaS(100), with [11-20] along [011], in 102.0 Å² and 150 atoms; the film is strained by +2.6% and −1.3% in the plane and −0.2% along its normal", "values": {"valence_offset_eV": 1.68, "conduction_offset_eV": 0.48, "work_of_separation_J_per_m2": 0.59, "shortest_distance_across_A": 2.62, "interface_dipole_eV": 0.98, "alignment": "staggered (type II), with the lower conduction edge in BaS and the higher valence edge in SrMg₂As₂"}, "standard_errors": {}, "definitions": {"valence_offset_eV": "The film's valence edge less the substrate's.", "conduction_offset_eV": "The film's conduction edge less the substrate's.", "work_of_separation_J_per_m2": "The energy to part the interface into two relaxed slabs, with the film still strained.", "shortest_distance_across_A": "The shortest distance between an atom of the substrate and one of the film.", "interface_dipole_eV": "How far joining raises the film's levels against the substrate's, from where a common vacuum level puts them."}, "search": ["the learned potential PET-MAD, with D3's dispersion, relaxed 32 placings, and has a work of separation of 0.65 J/m² for this one", "BaS ends, before relaxing and in one cell of its face, in BaS, BaS at 3.2 Å", "SrMg₂As₂ ends, before relaxing and in one cell of its face, in Mg, As at 0.8 Å, Sr at 2.7 Å"], "other_endings": [], "bonding": "shortest distance across 2.62 Å (Mg–S, the film's atom first); contacts within 1.17 times their covalent radii and 0.7 Å of both atoms' shortest: Mg–S 4.9 per nm² at 2.62–2.68 Å, Mg–Ba 2.0 per nm² at 3.36–3.41 Å, As–Ba 4.9 per nm² at 3.37–3.88 Å", "structure": {"cell_A": [[4.517, 0.0, 0.0], [0.0, 22.585, 0.0], [0.0, 0.0, 51.84]], "symbols": "Ba S Ba S Ba S Ba S Ba S Ba S Ba S Ba S Ba S Ba S Ba S Ba S Ba S Ba S Ba S Ba S Ba S Ba S Ba S Ba S Ba S Ba S Ba S Ba S Ba S Ba S Ba S Ba S Ba S Ba S Mg As Sr As Mg Mg As Sr As Mg Mg As Sr As Mg Mg As Sr As Mg Mg As Sr As Mg Mg As Sr As Mg Mg As Sr As Mg Mg As Sr As Mg Mg As Sr As Mg Mg As Sr As Mg Mg As Sr As Mg Mg As Sr As Mg Mg As Sr As Mg Mg As Sr As Mg Mg As Sr As Mg Mg As Sr As Mg Mg As Sr As Mg Mg As Sr As Mg", "substrate_atoms": 60, "positions_from_the_learned_potential_A": [[2.26, 2.26, 6.64], [0.0, 0.0, 6.65], [0.0, 0.0, 9.78], [2.26, 2.26, 9.78], [2.26, 2.26, 12.99], [0.0, 0.0, 12.99], [0.0, 0.0, 16.19], [2.26, 2.26, 16.19], [2.23, 2.23, 19.45], [4.51, 22.57, 19.43], [4.44, 22.43, 22.61], [2.06, 2.12, 22.68], [2.26, 6.78, 6.64], [0.0, 4.52, 6.65], [0.0, 4.52, 9.78], [2.26, 6.78, 9.78], [2.26, 6.78, 12.99], [-0.0, 4.52, 12.99], [-0.0, 4.52, 16.19], [2.26, 6.78, 16.19], [2.24, 6.78, 19.43], [4.49, 4.52, 19.57], [0.04, 4.52, 22.76], [2.16, 6.99, 22.66], [2.26, 11.29, 6.64], [0.0, 9.04, 6.65], [0.0, 9.04, 9.78], [2.26, 11.3, 9.78], [2.26, 11.29, 12.99], [-0.0, 9.03, 12.99], [-0.0, 9.03, 16.19], [2.26, 11.29, 16.19], [2.27, 11.33, 19.34], [4.51, 9.05, 19.35], [4.41, 9.2, 22.46], [2.36, 11.45, 22.51], [2.26, 15.81, 6.64], [0.0, 13.55, 6.65], [0.0, 13.56, 9.78], [2.26, 15.82, 9.78], [2.26, 15.81, 12.99], [4.52, 13.55, 12.99], [4.52, 13.55, 16.19], [2.26, 15.81, 16.19], [2.28, 15.81, 19.33], [0.02, 13.56, 19.35], [0.09, 13.64, 22.51], [2.23, 15.8, 22.49], [2.26, 20.33, 6.64], [0.0, 18.07, 6.65], [0.0, 18.07, 9.78], [2.26, 20.33, 9.78], [2.26, 20.33, 12.99], [4.52, 18.07, 12.99], [4.52, 18.07, 16.19], [2.26, 20.33, 16.19], [2.27, 20.3, 19.36], [0.02, 18.05, 19.35], [0.07, 17.99, 22.5], [2.44, 20.15, 22.49], [3.55, 9.62, 45.2], [1.3, 8.39, 44.63], [1.3, 10.89, 42.62], [3.56, 9.63, 40.71], [1.3, 8.4, 39.9], [3.56, 9.62, 38.01], [1.3, 8.39, 37.2], [1.3, 10.89, 35.27], [3.56, 9.63, 33.34], [1.3, 8.4, 32.53], [3.56, 9.62, 30.64], [1.31, 8.41, 29.86], [1.23, 10.89, 27.83], [3.85, 9.41, 25.78], [1.78, 7.96, 25.07], [1.3, 5.86, 45.2], [3.55, 4.63, 44.63], [3.56, 7.12, 42.62], [1.3, 5.87, 40.71], [3.56, 4.64, 39.9], [1.3, 5.86, 38.01], [3.56, 4.63, 37.2], [3.56, 7.13, 35.27], [1.3, 5.87, 33.34], [3.56, 4.64, 32.53], [1.3, 5.86, 30.64], [3.57, 4.64, 29.85], [3.6, 7.25, 28.05], [1.25, 5.78, 26.25], [3.49, 4.61, 26.03], [3.55, 2.09, 45.2], [1.3, 0.86, 44.63], [1.3, 3.36, 42.62], [3.56, 2.11, 40.71], [1.3, 0.87, 39.9], [3.56, 2.1, 38.01], [1.3, 0.86, 37.2], [1.3, 3.36, 35.27], [3.56, 2.11, 33.34], [1.3, 0.87, 32.53], [3.56, 2.1, 30.64], [1.29, 0.83, 29.88], [1.33, 3.29, 28.14], [3.82, 2.15, 26.12], [1.62, 1.31, 25.14], [1.3, 20.92, 45.2], [3.55, 19.68, 44.63], [3.56, 22.18, 42.62], [1.3, 20.93, 40.71], [3.56, 19.69, 39.9], [1.3, 20.92, 38.01], [3.56, 19.68, 37.2], [3.56, 22.19, 35.27], [1.3, 20.93, 33.34], [3.56, 19.69, 32.53], [1.3, 20.92, 30.64], [3.56, 19.69, 29.82], [3.48, 22.19, 27.88], [1.03, 21.23, 25.78], [3.14, 19.93, 25.03], [3.55, 17.15, 45.2], [1.3, 15.92, 44.63], [1.3, 18.42, 42.62], [3.56, 17.16, 40.71], [1.3, 15.93, 39.9], [3.56, 17.15, 38.01], [1.3, 15.92, 37.2], [1.3, 18.42, 35.27], [3.56, 17.16, 33.34], [1.3, 15.93, 32.53], [3.56, 17.15, 30.64], [1.29, 15.92, 29.8], [1.29, 18.48, 27.79], [3.73, 17.32, 25.76], [1.64, 15.89, 25.02], [1.3, 13.39, 45.2], [3.55, 12.16, 44.63], [3.56, 14.65, 42.62], [1.3, 13.4, 40.71], [3.56, 12.16, 39.9], [1.3, 13.39, 38.01], [3.56, 12.15, 37.2], [3.56, 14.66, 35.27], [1.3, 13.4, 33.34], [3.56, 12.16, 32.53], [1.3, 13.39, 30.64], [3.55, 12.15, 29.8], [3.55, 14.66, 27.77], [1.08, 13.35, 25.78], [3.04, 11.79, 24.99]], "relaxed_positions_A": [[2.26, 2.26, 6.64], [0.0, 0.0, 6.65], [0.0, 0.0, 9.78], [2.26, 2.26, 9.78], [2.26, 2.26, 12.99], [0.0, 0.0, 12.99], [0.0, 0.0, 16.19], [2.26, 2.26, 16.19], [2.24, 2.24, 19.47], [4.51, 22.57, 19.41], [4.43, 22.45, 22.63], [2.07, 2.12, 22.65], [2.26, 6.78, 6.64], [0.0, 4.52, 6.65], [0.0, 4.52, 9.78], [2.26, 6.78, 9.78], [2.26, 6.78, 12.99], [0.0, 4.52, 12.99], [0.0, 4.52, 16.19], [2.26, 6.78, 16.19], [2.24, 6.78, 19.44], [4.5, 4.52, 19.53], [0.04, 4.52, 22.78], [2.15, 6.99, 22.63], [2.26, 11.29, 6.64], [0.0, 9.04, 6.65], [0.0, 9.04, 9.78], [2.26, 11.3, 9.78], [2.26, 11.29, 12.99], [0.0, 9.03, 12.99], [0.0, 9.03, 16.19], [2.26, 11.29, 16.19], [2.26, 11.33, 19.34], [4.51, 9.05, 19.33], [4.42, 9.2, 22.47], [2.36, 11.45, 22.5], [2.26, 15.81, 6.64], [0.0, 13.55, 6.65], [0.0, 13.56, 9.78], [2.26, 15.82, 9.78], [2.26, 15.81, 12.99], [4.52, 13.55, 12.99], [4.52, 13.55, 16.19], [2.26, 15.81, 16.19], [2.28, 15.82, 19.34], [0.02, 13.56, 19.34], [0.08, 13.66, 22.53], [2.23, 15.81, 22.48], [2.26, 20.33, 6.64], [0.0, 18.07, 6.65], [0.0, 18.07, 9.78], [2.26, 20.33, 9.78], [2.26, 20.33, 12.99], [4.52, 18.07, 12.99], [4.52, 18.07, 16.19], [2.26, 20.33, 16.19], [2.27, 20.31, 19.37], [0.02, 18.05, 19.33], [0.08, 18.01, 22.52], [2.44, 20.15, 22.48], [3.55, 9.62, 45.22], [1.3, 8.39, 44.66], [1.3, 10.88, 42.65], [3.56, 9.63, 40.74], [1.3, 8.4, 39.93], [3.56, 9.62, 38.04], [1.3, 8.39, 37.23], [1.3, 10.89, 35.3], [3.56, 9.63, 33.37], [1.3, 8.4, 32.56], [3.56, 9.62, 30.66], [1.31, 8.41, 29.88], [1.24, 10.89, 27.86], [3.84, 9.41, 25.78], [1.75, 7.97, 25.09], [1.3, 5.86, 45.22], [3.55, 4.62, 44.66], [3.56, 7.12, 42.65], [1.3, 5.87, 40.74], [3.56, 4.63, 39.93], [1.3, 5.86, 38.04], [3.56, 4.62, 37.23], [3.56, 7.13, 35.3], [1.3, 5.87, 33.37], [3.56, 4.63, 32.56], [1.3, 5.86, 30.66], [3.57, 4.64, 29.87], [3.6, 7.24, 28.05], [1.25, 5.76, 26.24], [3.49, 4.61, 26.02], [3.55, 2.09, 45.22], [1.3, 0.86, 44.66], [1.3, 3.36, 42.65], [3.56, 2.1, 40.74], [1.3, 0.87, 39.93], [3.56, 2.09, 38.04], [1.3, 0.86, 37.23], [1.3, 3.36, 35.3], [3.56, 2.1, 33.37], [1.3, 0.87, 32.56], [3.56, 2.09, 30.66], [1.29, 0.83, 29.9], [1.33, 3.28, 28.15], [3.82, 2.15, 26.1], [1.62, 1.29, 25.15], [1.3, 20.91, 45.22], [3.55, 19.68, 44.66], [3.56, 22.18, 42.65], [1.3, 20.92, 40.74], [3.56, 19.69, 39.93], [1.3, 20.91, 38.04], [3.56, 19.68, 37.23], [3.56, 22.18, 35.3], [1.3, 20.92, 33.37], [3.56, 19.69, 32.56], [1.3, 20.91, 30.66], [3.55, 19.69, 29.83], [3.49, 22.2, 27.9], [1.03, 21.21, 25.77], [3.16, 19.91, 25.04], [3.55, 17.15, 45.22], [1.3, 15.92, 44.66], [1.3, 18.41, 42.65], [3.56, 17.16, 40.74], [1.3, 15.92, 39.93], [3.56, 17.15, 38.04], [1.3, 15.91, 37.23], [1.3, 18.42, 35.3], [3.56, 17.16, 33.37], [1.3, 15.92, 32.56], [3.56, 17.15, 30.66], [1.3, 15.92, 29.82], [1.29, 18.48, 27.81], [3.73, 17.3, 25.77], [1.63, 15.88, 25.02], [1.3, 13.38, 45.22], [3.55, 12.15, 44.66], [3.56, 14.65, 42.65], [1.3, 13.39, 40.74], [3.56, 12.16, 39.93], [1.3, 13.38, 38.04], [3.56, 12.15, 37.23], [3.56, 14.65, 35.3], [1.3, 13.39, 33.37], [3.56, 12.16, 32.56], [1.3, 13.38, 30.66], [3.55, 12.15, 29.82], [3.55, 14.66, 27.81], [1.07, 13.34, 25.78], [3.06, 11.8, 25.0]], "largest_force_eV_per_A": 0.058}, "run_times": ["structure search with the learned potential PET-MAD and D3 (150 atoms): 119 s on 16 vCPUs (AMD EPYC).", "r²SCAN+rVV10 potentials and edges of a bulk crystal in our DFT code, 2 runs (2 to 5 atoms): 5 s each on 16 vCPUs (AMD EPYC).", "HSE06 band edges of a bulk crystal in our DFT code, 2 runs (2 to 5 atoms): 8 to 12 s each on 16 vCPUs (AMD EPYC).", "r²SCAN+rVV10 relaxation of a slab in our DFT code, 3 runs (60 to 150 atoms): 87 to 500 s each on 16 vCPUs (Intel Xeon).", "r²SCAN+rVV10 single point of a slab in our DFT code, 3 runs (60 to 150 atoms): 121 to 366 s each on 16 vCPUs (Intel Xeon)."]}